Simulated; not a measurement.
{"property": "nucleation of a metal on a surface: a small cluster, flat against heaped", "metal": "Ag", "atoms": 3, "substrate": "Ti(0001)", "series": ["Ag clusters on Ti(0001), by the number of atoms", "Clusters of 3 atoms on Ti(0001), by the metal", "Clusters of 3 Ag atoms, by the substrate"], "slab": "The slab was cut from the bulk crystal, and its lowest 32 atoms are held. Its cell has 64 atoms.", "method": "Plane-wave PAW DFT, with a dipole correction, a 3×3 k-mesh and 0.15 eV of Gaussian smearing, from which the energies are extrapolated to none. PBEsol (cutoff 420 eV) chose the structures. r²SCAN+rVV10 (450 eV) and RPBE (420 eV) relaxed those again wherever they give a value, with no wider search. Each of these has its own lattice constant, with r²SCAN+rVV10's c/a. In the DFT code each final energy had a search for lower electronic states with collinear spins, which doesn't try every magnetic order. There is no spin–orbit, zero-point or thermal term, and no vibrations were calculated. The free atom is in each method's lowest state, which needn't be the real atom's.", "search": "The learned potentials PET-MAD-S v1.6.0 and PET-OMat-S v1.0.0 (with D3) relaxed 200 random, grown and altered starts, and any that split or came within 4.3 Å of its periodic image was dropped. PBEsol at 420 eV on a 2×2 k-mesh shifted off Γ began to relax 12 of their low structures, and went on with 8, of which 2 had the full settings. A potential also chose some of the relaxations' steps, but every structure here ends on DFT's own forces (at most 0.06 eV/Å, or 0.08 in the other relaxed methods).", "definitions": "A cluster is heaped if an atom sits on top of others, or stands over 1.2 Å above one and clearly further from the slab, so an upright one counts. Any other is called flat, and can be tilted, puckered or even three-dimensional. Either may be a saddle. One under which a bond of the slab has parted counts apart, as reacted. Reactions, alloying and defects weren't searched for. But for their difference, the energies are of the lower of flat and heaped, and a positive binding is a gain.", "known_errors": "This method missed our own marks against measurements. In r²SCAN+rVV10, dimers' binding on metals had a median error of 47% (0.09 eV; always guessing the measured median gives 34%), too strong in 6 of 14, with the right sign in 10 of 11 changes over 0.1 eV. Lone atoms' binding, nearly all on metals, had a median error of 26% (0.53 eV; always guessing the measured median gives 15%), too strong in 21 of 26, with the right sign in 48 of 62 changes over 0.1 eV. Whether the flat cluster of six is the lower gave the observed wetting in 50 of 59 pairs, and wrongly said 'wets' in 9 and 'does not wet' in 0, while guessing that metals alone are wetted gets 50. No nitride, silica or passivated face was among these. A search of twice the effort from another seed, on 25 random pairs of this sort, ended over 0.1 eV lower for 8 of 129 structures and as much higher for 1 (by at most 1.2 eV, or 11% of that one's binding against free atoms). It found 6 forms that the first hadn't, and missed 3. With a denser mesh (and a metal one layer thicker) or a wider sheet, the binding per atom of 12 clusters of four against free atoms moved by at most 0.09 eV (2%). Heaped less flat moved by at most 0.11 eV (10% of its mean size), but for one case whose new search missed the lowest heap, by 2.0 eV.", "doubts": ["Some of these results are doubtful; see the notes after them."], "energies_eV": {"binding per atom, against lone adatoms": {"PBEsol": 0.08, "r²SCAN+rVV10": 0.17, "RPBE": 0.06}, "binding of the last atom, against a lone adatom": {"PBEsol": 0.15, "r²SCAN+rVV10": 0.23, "RPBE": 0.07}, "energy per atom over the bulk metal": {"PBEsol": -0.27, "r²SCAN+rVV10": -0.01, "RPBE": -0.44}, "binding per atom, against free atoms": {"PBEsol": 3.36, "r²SCAN+rVV10": 3.18, "RPBE": 2.46}}, "agreement_on_the_sign": {"binding per atom, against lone adatoms": "all 3 methods agree"}, "forms_not_found": {"heaped": "Of the heaped structures that PBEsol followed, 4 became flat."}, "structures_in_PBEsol": {"surface_cell_ang": [[11.6, 0.0], [5.8, 10.05]], "flat": {"shape": "a line", "raised_atoms": 0, "distances_between_neighbours_ang": [2.84, 2.86], "each_atom's_nearest_in_the_slab_ang": ["Ti 2.66, Ti 2.69", "Ti 2.67, Ti 2.68, Ti 2.78", "Ti 2.65, Ti 2.67, Ti 2.91"], "heights_over_the_clean_slab's_highest_atom_but_H_ang": [2.11, 2.01, 2.05], "largest_move_of_a_slab_atom_but_H_ang": 0.23, "atoms'_Hirshfeld_moments_muB": [0.0, 0.0, 0.0], "moment_of_the_cell_muB": 13.3, "work_function_eV": 4.17, "binding_within_the_cluster_lifted_off_and_frozen_eV": 2.65, "binding_of_that_frozen_cluster_to_the_slab_eV": 7.44, "distance_to_its_periodic_image_ang": 6.7, "atoms_from_its_middle_ang": ["Ag 0.05 -0.12 0.05", "Ag -2.66 -1.02 -0.05", "Ag 2.60 1.14 -0.01"], "nearest_slab_atoms_ang": ["Ti 3.06 2.54 -2.22", "Ti -1.40 0.00 -2.17", "Ti 1.60 -0.10 -2.15", "Ti -2.81 -2.65 -2.16", "Ti -4.31 -0.04 -2.06", "Ti 4.44 0.01 -1.97", "Ti 0.05 -2.50 -1.91", "Ti 0.19 2.35 -1.88"]}}, "lone_adatom": {"binding_against_the_free_atom_eV": {"PBEsol": 3.29, "r²SCAN+rVV10": 3.02, "RPBE": 2.4}, "in_PBEsol": {"each_atom's_nearest_in_the_slab_ang": ["Ti 2.68, Ti 2.69, Ti 2.71"], "heights_over_the_clean_slab's_highest_atom_but_H_ang": [2.01], "largest_move_of_a_slab_atom_but_H_ang": 0.1, "atoms'_Hirshfeld_moments_muB": [0.0], "moment_of_the_cell_muB": 14.9, "work_function_eV": 4.34}}, "free_atom's_unpaired_electrons": {"PBEsol": 1.0, "r²SCAN+rVV10": 1.0, "RPBE": 1.0}, "bulk_metal_cohesive_energy_eV": {"PBEsol": 3.09, "r²SCAN+rVV10": 3.17, "RPBE": 2.02}, "clean_slab_in_PBEsol": {"work_function_eV": 4.47}, "other_runs": "Those of the lone adatom, the clean slab and the other references are in this pair's record of two atoms, and each smaller cluster's in its own.", "notes_on_the_results": {"doubts": ["The program questioned the state or energy of the lone adatom in PBEsol (unconfirmed_state), the flat cluster of 2 in PBEsol (unconfirmed_state), the flat cluster in PBEsol (unconfirmed_state) and the clean slab in PBEsol (unconfirmed_state).", "The clean slab is magnetic in PBEsol, r²SCAN+rVV10 and RPBE, which may be an artefact, and the energies there include whatever of that magnetism the metal quenches."]}, "run_times": ["search for a cluster's structures on the learned potential PET-MAD-S v1.6.0 (67 atoms): 250 s on 8 vCPUs (Intel Xeon).", "search for a cluster's structures on the learned potential PET-OMat-S v1.0.0 (67 atoms): 129 s on 8 vCPUs (AMD EPYC).", "PBEsol points of a first look at a cluster (first steps chosen on PET-MAD-S v1.6.0, corrected to them), in the DFT code, 4 runs (67 atoms): 160 to 607 s each on 8 vCPUs (AMD EPYC, Intel Xeon).", "PBEsol points of a first look at a cluster (first steps chosen on PET-OMat-S v1.0.0, corrected to them), in the DFT code, 8 runs (67 atoms): 186 to 399 s each on 8 vCPUs (AMD EPYC, AMD EPYC 9755, Intel Xeon).", "PBEsol points that relax a cluster (first steps chosen on PET-MAD-S v1.6.0, corrected to them), in the DFT code (67 atoms): 161 s on 8 vCPUs (AMD EPYC).", "PBEsol points that relax a cluster (first steps chosen on PET-OMat-S v1.0.0, corrected to them), in the DFT code, 4 runs (67 atoms): 585 to 1,503 s each on 8 vCPUs (AMD EPYC, Intel Xeon).", "PBEsol points that relax a cluster, with the search for lower states (first steps chosen on PET-MAD-S v1.6.0, corrected to them), in the DFT code (67 atoms): 1,667 s on 16 vCPUs (AMD EPYC).", "PBEsol points that relax a cluster, with the search for lower states (first steps chosen on PET-OMat-S v1.0.0, corrected to them), in the DFT code (67 atoms): 1,273 s on 16 vCPUs (AMD EPYC).", "r²SCAN+rVV10 points that relax a cluster, with the search for lower states (first steps chosen on PET-OMat-S v1.0.0, corrected to them), in the DFT code (67 atoms): 2,127 s on 16 vCPUs (Intel Xeon).", "RPBE points that relax a cluster, with the search for lower states (first steps chosen on PET-OMat-S v1.0.0, corrected to them), in the DFT code (67 atoms): 1,292 s on 16 vCPUs (Intel Xeon).", "PBEsol single points of a cluster lifted off its slab, with the search for lower states, in the DFT code (3 atoms): 24 s on 8 vCPUs (Intel Xeon)."]}